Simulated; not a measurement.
{"material": "P6₃/mmc Hf₂S(10-10) on Pnma SrGd₂O₄(100)", "family": "metals on semiconductors and insulators", "design": {"substrate": "SrGd2O4", "film": "Hf2S", "fit": 1}, "method": "One abrupt interface between two stoichiometric slabs in vacuum, at 0 K, with the film strained to the substrate. Indices are on the axes of each space group's standard setting. Each crystal was relaxed beforehand in r²SCAN+rVV10 in VASP. The learned potential PET-MAD ranked its faces and endings, and with D3 chose the arrangement, and but for magnetic metals and some other magnets set the film's thinning and inner displacements and each slab's far face, which DFT holds as they are. r²SCAN+rVV10 in our DFT code (PAW, 480 eV, dipole correction) relaxed up to 6 Å on each side of the interface, and the same atoms of each slab alone, for up to three pairs of endings. The values are those of the pair with the highest work of separation less the cost of its two cuts, which is the potential's less what the bare slabs gain in DFT. Band edges are those of the unstrained bulk crystals in HSE06, plus any spin–orbit shift from r²SCAN in VASP, lined up by the atoms' potentials in each slab's middle, and followed to the interface along any field there.", "check_against_measurements": {"summary": "The barriers were compared with published measurements on 249 pairs, whatever face was measured and with a pair's two barriers related by its measured gap, and were 0.45 eV off for electrons and 0.53 for holes (root mean square), with the largest misses on wide gaps. Their differences between two substrates under one metal beat predicting none, though for electrons only narrowly without the gaps of over 5 eV, but those between two metals on one substrate didn't: they were 0.44 eV off against 0.38, though 70% of those measured at 0.2 eV or more had the right sign. The works were compared with those of 62 pairs, mostly from liquid drops on ceramics or glass and then raised by 28% (the median by which the solid metals' calculated surface energies exceed their liquids' measured surface tensions), and were 0.76 J/m² too high on average, most of all on nitrides, SiC and diamond, and their differences were worse than predicting none (1.04 against 0.54 J/m²). The dipole is unchecked. Where two metals' barriers were calculated to differ by 0.65 eV or more, the measured difference was typically a third of that, so a ranking of metals is the calculation's, and may not hold in real contacts. The 25 electron barriers that were calculated at 0.6 eV or less, with 1.5 eV or more for holes, were 0.5 eV too low on average. About a fifth of the library was added after this comparison: most of its magnets, ordered alloys and semimetals, every crystal of over 24 atoms, and those with Pr, Nd or a noble gas. Eleven electron barriers with those metals, seven of them Cr's, were then 0.77 eV off, or 0.43 without Cr on BN, which was 2.2 eV too low. Three more were stopped unfinished.", "properties": {"electron barrier": {"bar": "missed, with an error in a change of substrate of 0.63 eV, against a bar of 0.40 and 1.31 for predicting no change", "least_change_taken_as_resolved": "0.65 eV"}, "hole barrier": {"bar": "missed, with an error in a change of substrate of 0.80 eV, against a bar of 0.40 and 1.71 for predicting no change", "least_change_taken_as_resolved": "0.8 eV"}}, "failed": {"a barrier's change between two metals on one substrate": "an error of 0.44 eV, against a bar of 0.40 and 0.38 for predicting no change", "work of separation": "an error in a change of 1.04 J/m², against a bar of 0.45 and 0.54 for predicting no change"}}, "known_limit": "Against measurements of liquid metals on crystals with a gap, this method's works of separation did worse than predicting no change. They are those of ideal, clean faces, and can be many times the measured ones, above all on diamond, SiC and nitrides. Where our DFT code holds a lanthanide's 4f shell in the core, it uses pslibrary's PAW files with an added f projector. That projector was set by agreement with VASP, so a repeat in VASP isn't wholly independent.", "warnings": ["The 4f electrons of Gd are held in the core, as for a trivalent atom, by pslibrary's PAW files with an added f projector that was set by agreement with VASP.", "Only those faces of SrGd₂O₄ that have small cells were tried, so it may have one of lower energy.", "Nothing tests how far the two crystals would react in time, or whether this interface could be grown. Other faces, endings or oxygen contents can give very different values."], "caution": "Some of these results are doubtful; see the notes after them.", "substrate": {"formula": "SrGd2O4", "space_group": "Pnma", "lattice_lengths_A": [10.054, 3.45, 11.98], "face": "(100)", "cells_in_the_ending": 1, "outer_planes_before_relaxing": "Sr, O at 0.4 Å, O at 1.2 Å, Gd₂O at 1.7 Å (the cut goes through a plane of Sr₂, and leaves it partly filled, with Sr)", "on_the_relaxed_bare_face": "each element's outermost atom lies at a depth of 0.0 Å for Sr, 0.2 Å for O and 1.4 Å for Gd", "hse06_gap_eV": 5.09, "r2scan_rvv10_gap_without_spin_orbit_coupling_eV": 4.07, "spin_orbit_coupling_included": true, "bare_ionisation_energy_eV": 4.86, "bare_electron_affinity_eV": -0.23}, "film": {"formula": "Hf2S", "space_group": "P6_3/mmc", "lattice_lengths_A": [3.366, 3.366, 11.71], "face": "(10-10)", "cells_in_the_ending": 1, "outer_planes_before_relaxing": "S, Hf₂ at 1.0 Å, Hf₂ at 1.9 Å, S₂ at 2.9 Å (the cut goes through a plane of S₂, and leaves it partly filled, with S)", "on_the_relaxed_bare_face": "each element's outermost atom lies at a depth of 0.0 Å for S and 1.1 Å for Hf", "note": "The lattice lengths are the unstrained crystal's, and the bare levels the strained film's.", "bare_work_function_eV": 4.13}, "fit": "1 cell of Hf₂S(10-10) on 1 of SrGd₂O₄(100), with [1-210] along [010], in 41.3 Å² and 80 atoms; the film is strained by +2.5% and +2.3% in the plane and −1.9% along its normal", "values": {"electron_barrier_eV": 1.38, "hole_barrier_eV": 3.71, "work_of_separation_J_per_m2": 1.9, "shortest_distance_across_A": 2.05, "interface_dipole_eV": 2.98}, "standard_errors": {"electron_barrier_eV": 0.05, "hole_barrier_eV": 0.05, "interface_dipole_eV": 0.05}, "definitions": {"electron_barrier_eV": "The substrate's conduction edge less the Fermi level.", "hole_barrier_eV": "The Fermi level less the substrate's valence edge.", "work_of_separation_J_per_m2": "The energy to part the interface into two relaxed slabs, with the film still strained.", "shortest_distance_across_A": "The shortest distance between an atom of the substrate and one of the film.", "interface_dipole_eV": "How far joining raises the film's levels against the substrate's, from where a common vacuum level puts them.", "standard_errors": "Rough allowances for tied endings, a field in a slab, charge in r²SCAN's bands or a semimetal's gap on the k-mesh. They aren't statistical, and leave out the method's own error."}, "search": ["the learned potential PET-MAD, with D3's dispersion, relaxed 32 placings, and has a work of separation of 1.91 J/m² for this one", "SrGd₂O₄ ends, before relaxing and in one cell of its face, in Sr, O at 0.4 Å, O at 1.2 Å, Gd₂O at 1.7 Å (the cut goes through a plane of Sr₂, and leaves it partly filled, with Sr)", "Hf₂S ends, before relaxing and in one cell of its face, in S, Hf₂ at 1.0 Å, Hf₂ at 1.9 Å, S₂ at 2.9 Å (the cut goes through a plane of S₂, and leaves it partly filled, with S)", "the potential has no spin, and was given Y in place of Gd"], "other_endings": [], "bonding": "shortest distance across 2.05 Å (Hf–O, the film's atom first); contacts within 1.17 times their covalent radii and 0.7 Å of both atoms' shortest: Hf–O 4.8 per nm² at 2.05 Å, S–Sr 2.4 per nm² at 2.94 Å, S–Gd 4.8 per nm² at 3.07 Å, Hf–Gd 2.4 per nm² at 3.69 Å", "structure": {"cell_A": [[3.45, 0.0, 0.0], [0.0, 11.98, 0.0], [0.0, 0.0, 44.8]], "symbols": "Sr O O Gd Gd O O O O Gd Gd O O Sr Sr O O Gd Gd O O O O Gd Gd O O Sr Sr O O Gd Gd O O O O Gd Gd O O Sr Sr O O Gd Gd O O O O Gd Gd O O Sr S Hf Hf Hf Hf S S Hf Hf Hf Hf S S Hf Hf Hf Hf S S Hf Hf Hf Hf S", "substrate_atoms": 56, "positions_from_the_learned_potential_A": [[0.87, 7.94, 6.73], [2.59, 9.64, 6.96], [2.59, 6.23, 7.64], [0.86, 10.69, 8.17], [0.86, 4.71, 8.37], [0.86, 0.87, 8.35], [2.59, 3.56, 8.96], [0.86, 8.55, 9.15], [2.59, 11.01, 9.72], [2.59, 7.38, 9.78], [2.59, 1.35, 9.61], [0.86, 5.79, 10.24], [0.86, 2.15, 11.13], [2.59, 4.11, 11.52], [0.86, 10.27, 11.47], [2.59, 8.07, 11.86], [2.59, 11.76, 12.67], [0.86, 7.32, 13.15], [0.86, 1.35, 13.23], [0.86, 5.04, 13.25], [2.59, 2.6, 13.87], [0.86, 9.38, 14.09], [2.59, 6.94, 14.71], [2.59, 10.63, 14.73], [2.59, 4.66, 14.81], [0.86, 0.22, 15.29], [0.86, 3.84, 16.13], [0.86, 7.78, 16.49], [2.59, 1.79, 16.49], [2.59, 9.83, 16.85], [2.59, 6.21, 17.69], [0.86, 10.65, 18.17], [0.86, 4.64, 18.26], [0.86, 0.95, 18.28], [2.59, 3.39, 18.9], [0.86, 8.59, 19.11], [2.59, 11.03, 19.73], [2.59, 7.34, 19.75], [2.59, 1.33, 19.84], [0.86, 5.77, 20.32], [0.86, 2.19, 21.08], [2.59, 4.3, 21.49], [0.86, 10.22, 21.4], [2.59, 7.92, 21.98], [2.59, 11.86, 22.61], [0.87, 7.43, 23.37], [0.86, 1.4, 23.14], [0.87, 5.17, 23.44], [2.59, 2.67, 23.82], [0.86, 9.61, 23.72], [2.6, 7.03, 25.04], [2.58, 10.67, 24.57], [2.59, 4.69, 24.85], [0.86, 0.26, 25.08], [0.87, 3.7, 26.15], [2.59, 1.72, 26.22], [0.88, 2.22, 38.07], [2.6, 0.51, 37.08], [2.6, 3.93, 37.08], [0.88, 10.14, 36.16], [0.87, 6.27, 36.16], [2.6, 2.22, 35.16], [2.6, 8.21, 35.5], [0.87, 0.43, 34.26], [0.87, 4.02, 34.25], [2.6, 9.99, 33.4], [2.6, 6.43, 33.41], [0.87, 2.22, 32.38], [0.88, 8.21, 32.45], [2.6, 0.39, 31.66], [2.6, 4.15, 31.24], [0.87, 10.12, 30.73], [0.87, 6.62, 30.38], [2.6, 2.95, 28.96], [2.6, 8.42, 29.56], [0.87, 0.95, 29.31], [0.87, 4.68, 27.97], [2.6, 10.64, 28.25], [2.6, 7.25, 27.1], [0.88, 9.34, 26.76]], "relaxed_positions_A": [[0.87, 7.94, 6.73], [2.59, 9.64, 6.96], [2.59, 6.23, 7.64], [0.86, 10.69, 8.17], [0.86, 4.71, 8.37], [0.86, 0.87, 8.35], [2.59, 3.56, 8.96], [0.86, 8.55, 9.15], [2.59, 11.01, 9.72], [2.59, 7.38, 9.78], [2.59, 1.35, 9.61], [0.86, 5.79, 10.24], [0.86, 2.15, 11.13], [2.59, 4.11, 11.52], [0.86, 10.27, 11.47], [2.59, 8.07, 11.86], [2.59, 11.76, 12.67], [0.86, 7.32, 13.15], [0.86, 1.35, 13.23], [0.86, 5.04, 13.25], [2.59, 2.6, 13.87], [0.86, 9.38, 14.09], [2.59, 6.94, 14.71], [2.59, 10.63, 14.73], [2.59, 4.66, 14.81], [0.86, 0.22, 15.29], [0.86, 3.84, 16.13], [0.86, 7.78, 16.49], [2.59, 1.79, 16.49], [2.59, 9.83, 16.85], [2.59, 6.21, 17.69], [0.86, 10.65, 18.17], [0.86, 4.64, 18.26], [0.86, 0.95, 18.28], [2.59, 3.39, 18.9], [0.86, 8.59, 19.11], [2.59, 11.03, 19.73], [2.59, 7.34, 19.75], [2.59, 1.33, 19.84], [0.86, 5.77, 20.32], [0.86, 2.24, 21.1], [2.59, 4.29, 21.53], [0.86, 10.21, 21.44], [2.59, 7.97, 21.98], [2.59, 11.84, 22.63], [0.87, 7.44, 23.38], [0.86, 1.41, 23.18], [0.87, 5.16, 23.45], [2.59, 2.67, 23.87], [0.86, 9.62, 23.75], [2.59, 7.08, 25.09], [2.59, 10.66, 24.65], [2.59, 4.71, 24.92], [0.86, 0.28, 25.15], [0.87, 3.66, 26.24], [2.59, 1.73, 26.29], [0.87, 2.18, 38.18], [2.6, 0.48, 37.18], [2.59, 3.89, 37.19], [0.87, 10.1, 36.26], [0.87, 6.23, 36.26], [2.59, 2.18, 35.27], [2.6, 8.17, 35.6], [0.87, 0.39, 34.36], [0.87, 3.98, 34.36], [2.6, 9.95, 33.51], [2.6, 6.39, 33.51], [0.87, 2.18, 32.48], [0.87, 8.17, 32.55], [2.6, 0.33, 31.74], [2.6, 4.09, 31.3], [0.87, 10.06, 30.8], [0.87, 6.58, 30.52], [2.59, 2.95, 28.97], [2.6, 8.39, 29.61], [0.87, 0.99, 29.44], [0.87, 4.68, 28.01], [2.6, 10.65, 28.34], [2.59, 7.25, 27.13], [0.87, 9.37, 26.83]], "largest_force_eV_per_A": 0.07}, "notes_on_the_results": {"warnings": ["The slab of SrGd₂O₄ carries a field, by which its levels are put 0.36 eV lower at the interface than in its middle. The values are less sure for that.", "SrGd₂O₄'s bare levels, and so the dipole, are those of its partly filled plane, and may be far from a real surface's. So may the line-up, where the crystals hardly bond."]}, "run_times": ["structure search with the learned potential PET-MAD and D3 (80 atoms): 128 s on 16 vCPUs (AMD EPYC).", "r²SCAN+rVV10 potentials and edges of a bulk crystal in our DFT code (28 atoms): 7 s on 16 vCPUs (AMD EPYC).", "HSE06 band edges of a bulk crystal in our DFT code (28 atoms): 85 s on 60 vCPUs (AMD EPYC).", "r²SCAN+rVV10 relaxation of a slab in our DFT code, 2 runs (56 to 80 atoms): 307 to 3,207 s each on 16 vCPUs (Intel Xeon).", "r²SCAN+rVV10 single point of a slab in our DFT code, 2 runs (56 to 80 atoms): 183 to 1,963 s each on 16 vCPUs (Intel Xeon).", "r²SCAN+rVV10 relaxation of a slab in our DFT code (24 atoms): 100 s on 16 vCPUs (Intel Xeon).", "r²SCAN+rVV10 single point of a slab in our DFT code (24 atoms): 103 s on 16 vCPUs (Intel Xeon)."]}